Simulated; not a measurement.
{"material": "amorphous Si₅₈Al₂₃Sc₁₉ oxide", "family": "silicate, aluminate and oxynitride glasses", "design": {"Al": 23, "Mg": 0, "Sr": 0, "La": 0, "Y": 0, "Sc": 19, "Ta": 0, "Ti": 0, "nitrogen": 0}, "nominal_atomic_percent": {"Si": 20.79, "Al": 8.24, "Sc": 6.81, "O": 64.16}, "method": "One small cell of this glass, which a learned potential quenched from the melt. r²SCAN in the DFT code relaxed the atoms without spin, in a cell whose volume the potential had set, and HSE06 was run on the result. A gap lies between a cell's highest filled and lowest empty levels at Γ, so tail and defect states count. The formation energy is from the elements' crystals and O₂ and N₂ molecules, with no correction. The quench is many orders of magnitude faster than any real melt's, and the glass has no hydrogen or pores, so a deposited film may be denser or lighter. This composition may crystallise or unmix when it is really melted.", "check_against_measurements": "None of these values has been checked against measurements.", "atoms_in_the_cell": {"Al": 7, "O": 52, "Sc": 5, "Si": 17}, "shows_crystalline_order": false, "formation_energy_ev_per_atom": -3.073, "r2scan_gap_ev": 3.957, "hse06_gap_ev": 5.362, "relaxation": {"converged": true, "steps": 7, "energy_change_ev": -0.118, "largest_force_left_ev_per_angstrom": 0.048}, "structure_from_the_learned_potential": {"cubic_cell_side_angstrom": 10.41, "positions_angstrom": {"Al": [[7.591, 1.779, 0.618], [6.351, 6.867, 9.369], [10.374, 0.238, 9.904], [3.835, 5.46, 7.958], [8.581, 4.274, 1.718], [5.222, 1.289, 4.591], [10.32, 2.692, 3.563]], "O": [[6.435, 2.375, 5.163], [7.173, 3.26, 1.754], [7.156, 2.615, 9.539], [5.111, 6.842, 5.4], [0.621, 1.698, 9.013], [3.716, 0.04, 1.269], [7.788, 4.692, 7.966], [1.429, 9.816, 0.044], [3.116, 7.87, 1.264], [5.416, 7.662, 0.145], [1.672, 2.875, 6.831], [9.305, 1.323, 0.455], [10.086, 3.412, 1.987], [4.079, 0.961, 5.84], [4.284, 4.615, 6.513], [2.062, 0.264, 7.37], [0.245, 4.349, 4.313], [2.941, 5.293, 4.474], [0.913, 5.0, 9.639], [6.444, 5.236, 10.036], [7.995, 0.384, 5.861], [7.937, 8.348, 4.577], [3.747, 4.613, 9.453], [8.676, 5.622, 2.851], [2.279, 9.713, 4.935], [9.403, 8.289, 6.666], [0.039, 7.227, 8.7], [4.166, 5.568, 1.538], [2.141, 5.911, 7.521], [8.767, 2.991, 6.309], [10.261, 6.965, 4.5], [5.551, 4.805, 3.999], [4.583, 2.556, 0.63], [4.738, 1.912, 2.977], [8.023, 5.531, 5.511], [6.334, 0.687, 1.135], [1.093, 1.453, 3.781], [5.665, 7.311, 2.733], [1.544, 9.534, 2.54], [5.961, 10.128, 4.291], [5.06, 6.827, 7.998], [8.868, 4.377, 10.375], [6.393, 8.777, 6.584], [8.778, 2.047, 3.936], [9.421, 9.614, 8.955], [7.794, 7.54, 8.732], [0.846, 5.939, 2.216], [3.162, 2.09, 8.901], [10.219, 5.072, 7.073], [3.789, 8.8, 6.797], [2.178, 3.419, 0.705], [10.184, 9.607, 4.448]], "Sc": [[6.963, 6.428, 4.034], [2.197, 5.574, 0.896], [5.302, 3.914, 2.209], [0.203, 3.149, 0.06], [1.685, 4.532, 5.841]], "Si": [[7.05, 9.588, 5.316], [10.259, 5.724, 3.446], [3.403, 3.157, 10.066], [4.69, 7.179, 1.478], [4.427, 5.332, 5.062], [1.16, 10.262, 3.912], [9.179, 8.197, 8.289], [7.496, 4.168, 9.447], [8.648, 4.587, 6.624], [1.875, 1.753, 7.944], [5.08, 7.87, 6.694], [0.669, 5.829, 8.285], [7.969, 1.956, 5.309], [3.099, 10.175, 6.225], [2.435, 9.417, 1.219], [9.541, 8.294, 5.083], [4.854, 1.133, 1.513]]}}, "structure_relaxed_by_dft": {"cubic_cell_side_angstrom": 10.41, "positions_angstrom": {"Al": [[7.56, 1.748, 0.552], [6.348, 6.869, 9.38], [10.37, 0.231, 9.87], [3.835, 5.458, 7.953], [8.586, 4.24, 1.73], [5.248, 1.289, 4.592], [10.358, 2.671, 3.568]], "O": [[6.46, 2.382, 5.138], [7.159, 3.246, 1.754], [7.109, 2.62, 9.506], [5.081, 6.851, 5.392], [0.646, 1.697, 9.011], [3.681, 0.057, 1.289], [7.761, 4.738, 7.979], [1.413, 9.789, 0.032], [3.113, 7.871, 1.285], [5.383, 7.667, 0.134], [1.694, 2.898, 6.836], [9.293, 1.336, 0.404], [10.093, 3.38, 1.985], [4.09, 1.001, 5.837], [4.252, 4.61, 6.505], [2.078, 0.279, 7.348], [0.247, 4.352, 4.319], [2.926, 5.296, 4.474], [0.911, 4.993, 9.646], [6.449, 5.248, 10.068], [7.994, 0.388, 5.868], [7.963, 8.375, 4.559], [3.725, 4.637, 9.461], [8.671, 5.599, 2.855], [2.349, 9.702, 4.912], [9.422, 8.239, 6.672], [0.024, 7.225, 8.747], [4.139, 5.558, 1.541], [2.128, 5.911, 7.527], [8.759, 3.0, 6.347], [10.266, 6.974, 4.48], [5.541, 4.815, 4.004], [4.588, 2.578, 0.631], [4.77, 1.907, 2.959], [8.003, 5.525, 5.513], [6.309, 0.661, 1.086], [1.142, 1.446, 3.798], [5.714, 7.254, 2.698], [1.509, 9.526, 2.538], [5.956, 10.116, 4.301], [5.059, 6.828, 7.987], [8.851, 4.336, 10.383], [6.419, 8.761, 6.572], [8.819, 2.052, 3.965], [9.389, 9.632, 8.921], [7.793, 7.534, 8.741], [0.828, 5.937, 2.211], [3.177, 2.106, 8.899], [10.205, 5.089, 7.088], [3.821, 8.829, 6.799], [2.177, 3.418, 0.708], [10.223, 9.625, 4.508]], "Sc": [[6.96, 6.454, 4.052], [2.168, 5.559, 0.905], [5.315, 3.898, 2.221], [0.176, 3.135, 0.044], [1.674, 4.555, 5.864]], "Si": [[7.059, 9.598, 5.314], [10.246, 5.722, 3.448], [3.408, 3.169, 10.066], [4.68, 7.156, 1.469], [4.409, 5.338, 5.063], [1.196, 10.252, 3.933], [9.18, 8.195, 8.294], [7.476, 4.168, 9.452], [8.631, 4.592, 6.64], [1.896, 1.763, 7.941], [5.091, 7.873, 6.687], [0.658, 5.838, 8.301], [7.989, 1.966, 5.329], [3.135, 10.198, 6.217], [2.419, 9.413, 1.222], [9.553, 8.297, 5.089], [4.848, 1.13, 1.492]]}}, "run_times": ["a learned potential's quench at 7 K/ps in LAMMPS, 4 melts to a run, 4 runs (399 atoms): 3,148 to 3,287 s each on 4 vCPUs (Intel Xeon).", "a learned potential's quench of 6 small cells in LAMMPS (81 atoms): 222 s on 4 vCPUs (AMD EPYC).", "r²SCAN relaxation, 6 runs (78 to 81 atoms): 17 to 53 s each on 16 vCPUs (AMD EPYC).", "r²SCAN single point, 6 runs (78 to 81 atoms): 5 to 11 s each on 16 vCPUs (AMD EPYC, Intel Xeon).", "HSE06 single point, 6 runs (78 to 81 atoms): 13 to 21 s each on 16 vCPUs (AMD EPYC, Intel Xeon)."]}